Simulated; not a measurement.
{"series": "Adsorption of compounds of Ti on amorphous Al₂O₃ with 7.2 OH per nm²", "what_changes": "the ligands", "about": "These values are gathered from the members' own records, and the series may have further members that aren't given here. A pair of members is compared in the methods that have both. The methods disagree on it if two put it in opposite orders, each by more than any stated margin, and it's otherwise too close to tell if one is within that margin. Signs are counted likewise. A percentage is null where the mean size is within the margin. Agreement between methods doesn't show that they're right.", "quantities": [{"quantity": "adsorption energy, in eV", "methods_and_checks": ["Plane-wave PAW DFT, with one adsorbate in a periodic slab's cell. A learned potential proposed the poses, r²SCAN+rVV10 relaxed the best, and the other functionals took its lowest structure, which they relaxed again on metals and left as it was elsewhere, so another form may be lower in them. Each value is for the lowest structure found in which the adsorbate stays whole, counted from the clean slab and the free adsorbate, and is negative for binding. A member that reacted in every start, or in effect in its lowest structure, is missing. Reactions weren't searched for and no barrier was calculated, so a member with no remark on a lower product may be only metastable too. Members can also differ in their cell, as each one's coverage shows, and unlike surfaces in their slab's thickness and in how fully they're ended."], "members": [{"member": "TiF4", "note": "0.9 per nm²; Ti bonded to the surface's O at 2.22 Å, with 1 Ti–F bond much stretched, with 1 O–H bond of the slab opened; counted from a metastable form of the clean slab; its class is unchecked against measurements; its own record has a doubt", "r²SCAN+rVV10": -1.87, "rev-vdW-DF2": -1.4, "RPBE-D3": -1.13, "HSE06-D3": -1.71, "ωB97M-V": -1.78}, {"member": "TiCl4", "note": "0.9 per nm²; Ti bonded to the surface's O at 2.12 Å, reaching below the outermost atoms; counted from a metastable form of the clean slab; its class is unchecked against measurements", "r²SCAN+rVV10": -1.6, "rev-vdW-DF2": -1.27, "RPBE-D3": -1.27, "HSE06-D3": -1.75, "ωB97M-V": -1.71}, {"member": "TiBr4", "note": "0.9 per nm²; Ti bonded to the surface's O at 1.98 Å, hydrogen-bonded, with 1 Br–Ti bond much stretched, with 2 O–H bonds of the slab opened; counted from a metastable form of the clean slab; its class is unchecked against measurements; its own record has a doubt", "r²SCAN+rVV10": -1.71, "rev-vdW-DF2": -1.32, "RPBE-D3": -1.33, "HSE06-D3": -1.99, "ωB97M-V": -1.83}, {"member": "TiI4", "note": "0.9 per nm²; Ti bonded to the surface's O at 1.97 Å, hydrogen-bonded, with 1 I–Ti bond much stretched, with 2 O–H bonds of the slab opened; counted from a metastable form of the clean slab; its class is unchecked against measurements; its own record has a doubt", "r²SCAN+rVV10": -1.71, "rev-vdW-DF2": -1.31, "RPBE-D3": -1.33, "HSE06-D3": -2.22, "ωB97M-V": -1.96}, {"member": "Ti(OMe)4", "note": "0.9 per nm²; O bonded to the surface's Al at 1.88 Å, hydrogen-bonded; counted from a metastable form of the clean slab; counted from the monomer, though its vapour can be largely dimers; its class is unchecked against measurements", "r²SCAN+rVV10": -1.99, "rev-vdW-DF2": -1.67, "RPBE-D3": -1.74, "HSE06-D3": -1.96, "ωB97M-V": -2.02}, {"member": "Ti(OiPr)4", "note": "0.5 per nm²; O bonded to the surface's Al at 1.84 Å, with 3 Al–O bonds of the slab opened; counted from a metastable form of the clean slab; its class is unchecked against measurements", "r²SCAN+rVV10": -2.17, "rev-vdW-DF2": -1.72, "RPBE-D3": -1.74, "HSE06-D3": -2.16, "ωB97M-V": -2.27}], "agreement": {"margin": 0.05, "all methods": {"on_each_member's_sign": {"agree": 6, "disagree": 0}, "on_each_pair's_order": {"agree": 5, "disagree": 5, "too_close_to_tell": 5}}, "rev-vdW-DF2 against r²SCAN+rVV10": {"on_each_member's_sign": {"agree": 6, "disagree": 0}, "on_each_pair's_order": {"agree": 11, "disagree": 0, "too_close_to_tell": 4}, "mean_difference": 0.393, "mean_absolute_difference_as_percent_of_the_mean_size": 21.4, "mean_absolute_difference_in_changes_between_members_as_percent_of_their_mean_size": 29.1}, "RPBE-D3 against r²SCAN+rVV10": {"on_each_member's_sign": {"agree": 6, "disagree": 0}, "on_each_pair's_order": {"agree": 10, "disagree": 3, "too_close_to_tell": 2}, "mean_difference": 0.418, "mean_absolute_difference_as_percent_of_the_mean_size": 22.7, "mean_absolute_difference_in_changes_between_members_as_percent_of_their_mean_size": 71.4}, "HSE06-D3 against r²SCAN+rVV10": {"on_each_member's_sign": {"agree": 6, "disagree": 0}, "on_each_pair's_order": {"agree": 8, "disagree": 4, "too_close_to_tell": 3}, "mean_difference": -0.123, "mean_absolute_difference_as_percent_of_the_mean_size": 10.3, "mean_absolute_difference_in_changes_between_members_as_percent_of_their_mean_size": 115.3}, "ωB97M-V against r²SCAN+rVV10": {"on_each_member's_sign": {"agree": 6, "disagree": 0}, "on_each_pair's_order": {"agree": 12, "disagree": 1, "too_close_to_tell": 2}, "mean_difference": -0.0867, "mean_absolute_difference_as_percent_of_the_mean_size": 6.3, "mean_absolute_difference_in_changes_between_members_as_percent_of_their_mean_size": 51.4}}}]}